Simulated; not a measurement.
{"material": "I4/mmm CaO₂(001) on Pbcm TlF(100)", "family": "junctions of semiconductors and insulators", "design": {"substrate": "TlF", "film": "CaO2", "fit": 1}, "method": "One abrupt interface between two stoichiometric slabs in vacuum, at 0 K, with the film strained to the substrate. Each crystal was relaxed beforehand in r²SCAN+rVV10 in VASP. The learned potential PET-MAD ranked its faces and endings, and with D3 chose the arrangement, and but for a ferromagnet set the film's thinning and inner displacements and each slab's far face, which DFT holds as they are. r²SCAN+rVV10 in our DFT code (PAW, 480 eV, dipole correction) relaxed up to 6 Å on each side of the interface, and the same atoms of each slab alone, for up to three pairs of endings. The values are those of the pair with the highest work of separation less what its two cuts cost in the potential. Band edges are those of the unstrained bulk crystals in HSE06, plus any spin–orbit shift from r²SCAN in VASP, lined up by the atoms' potentials in each slab's middle, and followed to the interface along any field there.", "check_against_measurements": {"summary": "The valence offsets were compared with published measurements on 103 pairs, whatever face was measured, and the conduction offsets on 40, many of them derived from measured gaps. They were 0.91 and 0.93 eV off (root mean square). Half of the valence offsets were within 0.38 eV, but 19 missed by over 1 eV, and the worst by 3.9 eV. Sorted afterwards, those with a face that is said to be made neutral by a partly filled plane, or with a warning of a field, did no better than predicting no change, and those with a gap of over 6 eV were about 1.2 eV off. The work and the dipole are unchecked. About a fifth of the library was added after this comparison: most of its magnets, ordered alloys and semimetals, every crystal of over 24 atoms, and those with Pr, Nd or a noble gas.", "properties": {"valence offset": {"bar": "missed, with a mean error in a change of 0.92 eV, against a bar of 0.35 and 1.76 for predicting no change", "least_change_taken_as_resolved": "0.95 eV"}, "conduction offset": {"bar": "missed, with a mean error in a change of 0.70 eV, against a bar of 0.35 and 1.42 for predicting no change", "least_change_taken_as_resolved": "0.95 eV"}}}, "known_limit": "Our DFT code often warns that a k-mesh, which is shifted off Γ, lacks the crystal's symmetry. For 107 bulk crystals with that warning, the HSE06 gaps were within 0.1 eV of VASP's. Its effect on the slabs is untested.", "warnings": ["Nothing tests whether the two crystals would react, or whether this interface could be grown. Other faces, endings or oxygen contents can give very different values."], "substrate": {"formula": "TlF", "space_group": "Pbcm", "lattice_lengths_A": [6.046, 5.356, 5.044], "face": "(100)", "cells_in_the_ending": 1, "outer_planes_before_relaxing": "Tl₂, F₂ at 0.8 Å, F₂ at 2.4 Å", "hse06_gap_eV": 3.49, "spin_orbit_coupling_included": true, "bare_ionisation_energy_eV": 6.1, "bare_electron_affinity_eV": 2.6}, "film": {"formula": "CaO2", "space_group": "I4/mmm", "lattice_lengths_A": [3.273, 3.273, 6.634], "face": "(001)", "cells_in_the_ending": 1, "outer_planes_before_relaxing": "O, Ca at 0.8 Å, O at 1.5 Å", "hse06_gap_eV": 5.11, "spin_orbit_coupling_included": false, "bare_ionisation_energy_eV": 6.46, "bare_electron_affinity_eV": 1.35}, "fit": "5 cells of CaO₂(001) on 2 of TlF(100), with [2-10] along [01-1], in 54.0 Å² and 138 atoms; the film is strained by +3.5% and −2.5% in the plane and −0.2% along its normal", "values": {"valence_offset_eV": -0.52, "conduction_offset_eV": 1.09, "work_of_separation_J_per_m2": 0.3, "shortest_distance_across_A": 2.91, "interface_dipole_eV": -0.16, "alignment": "straddling (type I), with the lower conduction edge in TlF and the higher valence edge in TlF"}, "standard_errors": {}, "definitions": {"valence_offset_eV": "The film's valence edge less the substrate's.", "conduction_offset_eV": "The film's conduction edge less the substrate's.", "work_of_separation_J_per_m2": "The energy to part the interface into two relaxed slabs, with the film still strained.", "shortest_distance_across_A": "The shortest distance between an atom of the substrate and one of the film.", "interface_dipole_eV": "How far joining raises the film's levels against the substrate's, from where a common vacuum level puts them."}, "search": ["the learned potential PET-MAD, with D3's dispersion, relaxed 32 placings, and has a work of separation of 0.31 J/m² for this one", "TlF ends, before relaxing and in one cell of its face, in Tl₂, F₂ at 0.8 Å, F₂ at 2.4 Å", "CaO₂ ends, before relaxing and in one cell of its face, in O, Ca at 0.8 Å, O at 1.5 Å"], "other_endings": [], "bonding": "shortest distance across 2.91 Å (O–Tl, the film's atom first); contacts within 1.17 times their covalent radii and 0.7 Å of both atoms' shortest: Ca–Tl 3.7 per nm² at 3.58–3.72 Å", "structure": {"cell_A": [[5.044, 5.356, 0.0], [-5.044, 5.356, 0.0], [0.0, 0.0, 50.4]], "symbols": "Tl Tl F F F F Tl Tl Tl Tl F F F F Tl Tl Tl Tl F F F F Tl Tl Tl Tl F F F F Tl Tl Tl Tl F F F F Tl Tl Tl Tl F F F F Tl Tl O Ca O O Ca O O Ca O O Ca O O Ca O O Ca O O Ca O O Ca O O Ca O O Ca O O Ca O O Ca O O Ca O O Ca O O Ca O O Ca O O Ca O O Ca O O Ca O O Ca O O Ca O O Ca O O Ca O O Ca O O Ca O O Ca O O Ca O O Ca O O Ca O O Ca O", "substrate_atoms": 48, "positions_from_the_learned_potential_A": [[1.26, 2.63, 7.1], [-1.26, 5.42, 7.09], [1.27, 5.04, 7.86], [-1.26, 8.37, 7.86], [-1.26, 5.69, 9.52], [1.26, 2.35, 9.52], [-1.26, 8.1, 10.28], [1.26, 5.29, 10.28], [1.26, 2.61, 13.19], [-1.26, 5.43, 13.19], [1.26, 5.02, 13.94], [-1.26, 8.37, 13.94], [-1.26, 5.69, 15.62], [1.26, 2.34, 15.62], [-1.26, 8.1, 16.37], [1.26, 5.29, 16.37], [1.24, 2.58, 19.3], [-1.27, 5.42, 19.29], [1.26, 5.0, 19.97], [-1.27, 8.39, 19.95], [-1.28, 5.66, 21.69], [1.24, 2.34, 21.71], [-1.27, 8.08, 22.42], [1.27, 5.28, 22.43], [1.26, 7.98, 7.1], [3.78, 5.42, 7.09], [-3.78, 5.04, 7.86], [-1.26, 3.02, 7.86], [3.78, 5.69, 9.52], [1.26, 7.7, 9.52], [-1.26, 2.74, 10.28], [-3.78, 5.29, 10.28], [1.26, 7.96, 13.19], [3.78, 5.43, 13.19], [-3.78, 5.02, 13.94], [-1.26, 3.01, 13.94], [3.78, 5.69, 15.62], [1.26, 7.7, 15.62], [-1.26, 2.75, 16.37], [-3.78, 5.29, 16.37], [1.25, 7.96, 19.27], [3.77, 5.44, 19.27], [-3.8, 5.01, 19.98], [-1.27, 3.02, 20.02], [3.77, 5.71, 21.68], [1.26, 7.71, 21.66], [-1.28, 2.77, 22.46], [-3.82, 5.25, 22.45], [1.78, 2.16, 43.31], [-2.26, 5.38, 42.48], [1.77, 2.17, 41.8], [-2.27, 5.39, 39.96], [1.77, 2.18, 39.2], [-2.26, 5.38, 38.46], [1.78, 2.17, 36.66], [-2.26, 5.38, 35.9], [1.78, 2.17, 35.15], [-2.26, 5.38, 33.35], [1.78, 2.17, 32.6], [-2.26, 5.38, 31.84], [1.78, 2.17, 30.04], [-2.31, 5.48, 29.35], [1.66, 2.42, 28.57], [-2.3, 5.47, 26.73], [1.74, 2.26, 26.11], [-2.3, 5.5, 25.22], [-0.24, 6.45, 43.31], [0.77, 4.31, 42.48], [-0.25, 6.46, 41.8], [0.76, 4.32, 39.96], [-0.25, 6.46, 39.2], [0.77, 4.31, 38.46], [-0.24, 6.45, 36.66], [0.77, 4.31, 35.9], [-0.24, 6.46, 35.15], [0.77, 4.31, 33.35], [-0.24, 6.46, 32.6], [0.77, 4.31, 31.84], [-0.24, 6.45, 30.04], [0.71, 4.42, 29.34], [-0.36, 6.7, 28.56], [0.71, 4.37, 26.75], [-0.28, 6.55, 26.09], [0.74, 4.45, 25.24], [0.77, 9.66, 43.31], [1.77, 7.52, 42.48], [0.76, 9.67, 41.8], [1.77, 7.54, 39.96], [0.76, 9.67, 39.2], [1.78, 7.53, 38.46], [0.77, 9.67, 36.66], [1.78, 7.53, 35.9], [0.77, 9.67, 35.15], [1.78, 7.53, 33.35], [0.77, 9.67, 32.6], [1.78, 7.53, 31.84], [0.77, 9.67, 30.04], [1.73, 7.63, 29.37], [0.65, 9.92, 28.57], [1.74, 7.6, 26.71], [0.73, 9.76, 26.07], [1.72, 7.65, 25.2], [-1.25, 3.24, 43.31], [-0.24, 1.1, 42.48], [-1.25, 3.24, 41.8], [-0.25, 1.11, 39.96], [-1.26, 3.25, 39.2], [-0.24, 1.1, 38.46], [-1.25, 3.24, 36.66], [-0.24, 1.1, 35.9], [-1.25, 3.24, 35.15], [-0.24, 1.1, 33.35], [-1.25, 3.24, 32.6], [-0.24, 1.1, 31.84], [-1.25, 3.24, 30.04], [-0.29, 1.2, 29.35], [-1.38, 3.48, 28.56], [-0.28, 1.18, 26.72], [-1.3, 3.33, 26.05], [-0.29, 1.2, 25.21], [2.79, 5.38, 43.31], [-1.25, 8.6, 42.48], [2.78, 5.38, 41.8], [-1.26, 8.61, 39.96], [2.78, 5.39, 39.2], [-1.25, 8.6, 38.46], [2.79, 5.38, 36.66], [-1.25, 8.6, 35.9], [2.79, 5.38, 35.15], [-1.25, 8.6, 33.35], [2.79, 5.38, 32.6], [-1.25, 8.6, 31.84], [2.79, 5.38, 30.04], [-1.3, 8.69, 29.36], [2.66, 5.64, 28.57], [-1.29, 8.71, 26.76], [2.74, 5.47, 26.1], [-1.3, 8.68, 25.24]], "relaxed_positions_A": [[1.26, 2.63, 7.1], [-1.26, 5.42, 7.09], [1.27, 5.04, 7.86], [-1.26, 8.37, 7.86], [-1.26, 5.69, 9.52], [1.26, 2.35, 9.52], [-1.26, 8.1, 10.28], [1.26, 5.29, 10.28], [1.26, 2.61, 13.19], [-1.26, 5.43, 13.19], [1.26, 5.02, 13.94], [-1.26, 8.37, 13.94], [-1.26, 5.69, 15.62], [1.26, 2.34, 15.62], [-1.26, 8.1, 16.37], [1.26, 5.29, 16.37], [1.25, 2.59, 19.29], [-1.27, 5.41, 19.29], [1.26, 5.0, 20.03], [-1.27, 8.37, 20.01], [-1.28, 5.66, 21.7], [1.24, 2.33, 21.72], [-1.27, 8.07, 22.43], [1.27, 5.3, 22.45], [1.26, 7.98, 7.1], [3.78, 5.42, 7.09], [-3.78, 5.04, 7.86], [-1.26, 3.02, 7.86], [3.78, 5.69, 9.52], [1.26, 7.7, 9.52], [-1.26, 2.74, 10.28], [-3.78, 5.29, 10.28], [1.26, 7.96, 13.19], [3.78, 5.43, 13.19], [-3.78, 5.02, 13.94], [-1.26, 3.01, 13.94], [3.78, 5.69, 15.62], [1.26, 7.7, 15.62], [-1.26, 2.75, 16.37], [-3.78, 5.29, 16.37], [1.26, 7.98, 19.27], [3.77, 5.43, 19.27], [-3.8, 5.02, 20.05], [-1.27, 3.01, 20.08], [3.77, 5.72, 21.69], [1.27, 7.71, 21.68], [-1.27, 2.76, 22.48], [-3.82, 5.27, 22.46], [1.79, 2.16, 43.3], [-2.25, 5.38, 42.48], [1.79, 2.16, 41.8], [-2.25, 5.39, 39.96], [1.78, 2.17, 39.2], [-2.25, 5.38, 38.46], [1.79, 2.16, 36.66], [-2.24, 5.38, 35.9], [1.79, 2.16, 35.15], [-2.24, 5.38, 33.35], [1.79, 2.16, 32.59], [-2.25, 5.38, 31.84], [1.79, 2.16, 30.04], [-2.32, 5.5, 29.3], [1.64, 2.42, 28.58], [-2.27, 5.46, 26.76], [1.75, 2.25, 26.1], [-2.3, 5.49, 25.25], [-0.23, 6.44, 43.3], [0.78, 4.3, 42.48], [-0.23, 6.45, 41.8], [0.77, 4.32, 39.96], [-0.23, 6.45, 39.2], [0.78, 4.31, 38.46], [-0.23, 6.45, 36.66], [0.78, 4.31, 35.9], [-0.23, 6.45, 35.15], [0.78, 4.31, 33.35], [-0.23, 6.45, 32.59], [0.78, 4.31, 31.84], [-0.23, 6.45, 30.04], [0.71, 4.43, 29.29], [-0.37, 6.71, 28.57], [0.73, 4.34, 26.78], [-0.27, 6.53, 26.09], [0.74, 4.45, 25.28], [0.78, 9.65, 43.3], [1.79, 7.52, 42.48], [0.78, 9.66, 41.8], [1.78, 7.53, 39.96], [0.78, 9.67, 39.2], [1.79, 7.52, 38.46], [0.78, 9.66, 36.66], [1.79, 7.52, 35.9], [0.78, 9.66, 35.15], [1.79, 7.52, 33.35], [0.78, 9.66, 32.59], [1.79, 7.52, 31.84], [0.78, 9.66, 30.04], [1.72, 7.65, 29.32], [0.64, 9.93, 28.58], [1.76, 7.59, 26.74], [0.74, 9.74, 26.05], [1.72, 7.64, 25.23], [-1.24, 3.23, 43.3], [-0.23, 1.09, 42.48], [-1.24, 3.24, 41.8], [-0.24, 1.1, 39.96], [-1.24, 3.24, 39.2], [-0.23, 1.09, 38.46], [-1.24, 3.23, 36.66], [-0.23, 1.09, 35.9], [-1.24, 3.23, 35.15], [-0.23, 1.09, 33.35], [-1.24, 3.24, 32.59], [-0.23, 1.09, 31.84], [-1.24, 3.23, 30.04], [-0.3, 1.22, 29.3], [-1.39, 3.49, 28.57], [-0.25, 1.15, 26.76], [-1.28, 3.32, 26.02], [-0.29, 1.21, 25.25], [2.8, 5.37, 43.3], [-1.24, 8.59, 42.48], [2.79, 5.38, 41.8], [-1.25, 8.6, 39.96], [2.79, 5.38, 39.2], [-1.24, 8.59, 38.46], [2.8, 5.38, 36.66], [-1.24, 8.59, 35.9], [2.8, 5.38, 35.15], [-1.24, 8.59, 33.35], [2.8, 5.38, 32.59], [-1.24, 8.59, 31.84], [2.8, 5.38, 30.04], [-1.3, 8.71, 29.31], [2.65, 5.65, 28.58], [-1.27, 8.7, 26.79], [2.76, 5.46, 26.09], [-1.29, 8.67, 25.28]], "largest_force_eV_per_A": 0.065}, "run_times": ["structure search with the learned potential PET-MAD and D3 (138 atoms): 222 s on 16 vCPUs (AMD EPYC).", "r²SCAN+rVV10 potentials and edges of a bulk crystal in our DFT code, 2 runs (3 to 8 atoms): 4 s each on 16 vCPUs (AMD EPYC).", "HSE06 band edges of a bulk crystal in our DFT code, 2 runs (3 to 8 atoms): 6 to 8 s each on 16 vCPUs (AMD EPYC).", "r²SCAN+rVV10 relaxation of a slab in our DFT code, 3 runs (48 to 138 atoms): 16 to 550 s each on 16 vCPUs (AMD EPYC, Intel Xeon).", "r²SCAN+rVV10 single point of a slab in our DFT code, 3 runs (48 to 138 atoms): 25 to 418 s each on 16 vCPUs (AMD EPYC)."]}